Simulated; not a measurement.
{"material": "amorphous Al₅₈Si₄₂ oxynitride with 27% N", "family": "silicate, aluminate and oxynitride glasses", "design": {"Al": 58, "Mg": 0, "Sr": 0, "La": 0, "Y": 0, "Sc": 0, "Ta": 0, "Ti": 0, "nitrogen": 27}, "nominal_atomic_percent": {"Al": 23.14, "Si": 16.76, "O": 43.88, "N": 16.23}, "method": "One small cell of this glass, which a learned potential quenched from the melt. r²SCAN in the DFT code relaxed the atoms without spin, in a cell whose volume the potential had set, and HSE06 was run on the result. A gap lies between a cell's highest filled and lowest empty levels at Γ, so tail and defect states count. The formation energy is from the elements' crystals and O₂ and N₂ molecules, with no correction. The quench is many orders of magnitude faster than any real melt's, and the glass has no hydrogen or pores, so a deposited film may be denser or lighter. This composition may crystallise, unmix or lose nitrogen when it is really melted.", "check_against_measurements": "None of these values has been checked against measurements.", "atoms_in_the_cell": {"Al": 17, "N": 13, "O": 34, "Si": 14}, "shows_crystalline_order": false, "formation_energy_ev_per_atom": -2.446, "r2scan_gap_ev": 3.621, "hse06_gap_ev": 4.536, "relaxation": {"converged": true, "steps": 6, "energy_change_ev": -0.065, "largest_force_left_ev_per_angstrom": 0.036}, "structure_from_the_learned_potential": {"cubic_cell_side_angstrom": 9.804, "positions_angstrom": {"Al": [[9.583, 6.168, 3.807], [4.456, 4.863, 5.043], [0.764, 9.359, 0.542], [3.026, 0.122, 2.618], [7.879, 1.451, 0.693], [5.799, 1.335, 2.988], [3.086, 7.129, 0.934], [7.929, 3.633, 3.14], [4.348, 7.81, 5.783], [6.76, 0.2, 7.384], [2.439, 2.017, 0.653], [3.566, 2.896, 7.474], [2.889, 6.401, 7.58], [1.433, 8.744, 7.448], [9.005, 3.91, 0.742], [7.721, 8.65, 9.46], [0.845, 1.732, 6.017]], "N": [[8.97, 2.394, 2.087], [9.434, 9.775, 3.603], [0.407, 4.845, 9.465], [1.337, 2.079, 4.214], [0.172, 3.11, 7.147], [4.501, 3.168, 5.744], [7.785, 4.79, 1.747], [6.515, 9.441, 2.87], [6.432, 0.246, 9.248], [8.37, 7.244, 2.938], [1.508, 0.774, 1.709], [8.426, 7.002, 0.113], [7.19, 3.503, 6.562]], "O": [[4.862, 7.705, 4.131], [6.658, 2.535, 4.028], [4.021, 6.095, 6.16], [7.72, 6.187, 6.558], [2.922, 8.135, 6.775], [0.87, 5.168, 2.915], [3.95, 8.513, 1.86], [5.902, 0.966, 6.069], [5.786, 8.227, 6.74], [8.233, 1.173, 7.214], [6.093, 7.062, 1.623], [2.601, 1.898, 6.294], [3.52, 6.719, 9.15], [2.401, 3.411, 1.641], [4.02, 1.426, 3.56], [2.303, 9.079, 3.97], [7.78, 8.501, 5.155], [1.232, 7.555, 0.748], [8.23, 2.802, 9.272], [8.836, 9.758, 0.512], [0.918, 7.056, 8.006], [1.417, 9.74, 8.819], [2.18, 2.664, 8.854], [2.482, 4.599, 7.503], [4.837, 2.382, 8.599], [8.619, 4.708, 4.504], [3.268, 5.898, 2.125], [7.973, 8.543, 7.709], [6.205, 1.974, 1.321], [3.916, 1.063, 0.817], [3.137, 4.124, 4.003], [6.132, 5.155, 4.67], [0.533, 7.342, 4.86], [0.745, 9.686, 6.08]], "Si": [[5.389, 8.11, 2.676], [6.069, 2.504, 5.679], [0.388, 1.415, 2.915], [3.055, 2.434, 4.674], [0.237, 6.57, 9.47], [0.831, 8.908, 4.576], [7.324, 7.731, 6.467], [8.003, 8.791, 3.555], [1.193, 3.883, 8.27], [2.356, 4.679, 2.593], [7.663, 6.46, 1.602], [8.39, 2.718, 7.571], [7.408, 4.911, 5.625], [5.282, 1.374, 9.789]]}}, "structure_relaxed_by_dft": {"cubic_cell_side_angstrom": 9.804, "positions_angstrom": {"Al": [[9.568, 6.168, 3.794], [4.448, 4.867, 5.03], [0.766, 9.344, 0.555], [3.005, 0.095, 2.643], [7.878, 1.44, 0.672], [5.786, 1.339, 2.977], [3.086, 7.115, 0.926], [7.914, 3.636, 3.121], [4.34, 7.797, 5.766], [6.81, 0.233, 7.378], [2.445, 2.011, 0.665], [3.572, 2.911, 7.481], [2.915, 6.402, 7.594], [1.441, 8.731, 7.465], [9.0, 3.921, 0.743], [7.723, 8.643, 9.461], [0.841, 1.723, 6.047]], "N": [[8.967, 2.392, 2.079], [9.438, 9.77, 3.612], [0.438, 4.846, 9.499], [1.321, 2.065, 4.237], [0.191, 3.141, 7.154], [4.495, 3.174, 5.739], [7.772, 4.795, 1.737], [6.5, 9.442, 2.879], [6.469, 0.286, 9.236], [8.342, 7.243, 2.939], [1.513, 0.767, 1.722], [8.426, 6.996, 0.11], [7.202, 3.504, 6.554]], "O": [[4.876, 7.667, 4.115], [6.648, 2.527, 4.026], [4.006, 6.089, 6.15], [7.748, 6.197, 6.518], [2.938, 8.134, 6.8], [0.844, 5.155, 2.901], [3.944, 8.52, 1.862], [5.911, 0.983, 6.091], [5.778, 8.192, 6.738], [8.286, 1.194, 7.177], [6.08, 7.077, 1.592], [2.607, 1.904, 6.297], [3.537, 6.715, 9.156], [2.386, 3.41, 1.64], [4.005, 1.414, 3.557], [2.303, 9.053, 3.992], [7.755, 8.54, 5.163], [1.231, 7.55, 0.753], [8.246, 2.8, 9.263], [8.834, 9.74, 0.536], [0.923, 7.051, 8.021], [1.393, 9.739, 8.824], [2.183, 2.663, 8.866], [2.512, 4.595, 7.527], [4.871, 2.411, 8.581], [8.608, 4.691, 4.493], [3.245, 5.899, 2.133], [7.969, 8.557, 7.698], [6.203, 1.981, 1.315], [3.926, 1.061, 0.784], [3.117, 4.117, 4.007], [6.125, 5.146, 4.66], [0.518, 7.336, 4.858], [0.75, 9.671, 6.094]], "Si": [[5.386, 8.111, 2.658], [6.063, 2.515, 5.685], [0.383, 1.411, 2.924], [3.044, 2.44, 4.684], [0.241, 6.568, 9.475], [0.82, 8.902, 4.593], [7.315, 7.736, 6.459], [7.994, 8.795, 3.557], [1.213, 3.897, 8.289], [2.336, 4.675, 2.593], [7.645, 6.461, 1.593], [8.413, 2.73, 7.565], [7.404, 4.914, 5.61], [5.291, 1.399, 9.773]]}}, "run_times": ["a learned potential's quench at 7 K/ps in LAMMPS, 4 melts to a run, 4 runs (401 atoms): 4,614 to 4,671 s each on 4 vCPUs (AMD EPYC).", "a learned potential's quench of 6 small cells in LAMMPS (80 atoms): 242 s on 4 vCPUs (AMD EPYC).", "r²SCAN relaxation, 6 runs (78 to 83 atoms): 25 to 58 s each on 16 vCPUs (AMD EPYC, Intel Xeon).", "r²SCAN single point, 6 runs (78 to 83 atoms): 6 to 16 s each on 16 vCPUs (AMD EPYC, Intel Xeon).", "HSE06 single point, 6 runs (78 to 83 atoms): 23 to 99 s each on 16 vCPUs (AMD EPYC, Intel Xeon)."]}